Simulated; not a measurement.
{"formula": "Ce2O(PO4)2", "space_group": "Cmce", "property": "orbital make-up of the electronic states", "method": {"name": "r²SCAN, with Löwdin's projections of the states", "program": "our DFT code", "known_error": "In our tests on 61 crystals, our DFT code and VASP agreed within 0.05 eV on a centre and 1 point on a share nine times in ten, but another choice of orbitals often changes a share by 10 to 60% of itself, and typically moves a centre by 0.1 eV, or by 0.3 for an early metal's d and 0.7 for a metal's p."}, "notes": ["Our DFT code projects the states on free atoms' orbitals, made orthogonal by Löwdin's method, and our own script averages over energy, so counts and shares are approximate.", "A shell's centre is the mean energy of the middle 80% of its filled states, over all its element's atoms, and its marks are the means around their 10% and 90% points. Its count includes its share of the bonds, so a formally empty shell has one too.", "What a shell has below the lowest energy that is counted, as in the 2s bands of N, O and F, is left out, so its count can be short.", "Energies are from the valence-band top, and states are counted down to −12 eV. A shell may have gaps between its marks, so its centre is a mean and needn't be a level. Weight in a distant band can pull a mark far out, and the centre too.", "The shares of the highest filled and the lowest empty state are means over any states that are degenerate with them. Those within 0.3 eV can differ, since a flatter band nearby can outweigh that state.", "The rest of the states lies in shells that aren't named, such as most elements' outer s, or in no orbital, as between the atoms. Most metals' empty p shells aren't projected on, so their neighbours' counts and shares take in part of that weight.", "The d shell of Ce is wide enough to take in part of the neighbours' states, so its weight in the filled states can be too high.", "These states are calculated without spin–orbit coupling, which would split Ce 4f.", "The remaining notes are on the crystal's structure and ground state.", "The gap in r²SCAN is typically 20 to 30% too narrow, by our tests."], "structure": {"cell": {"a": 7.092, "b": 9.053, "c": 12.637}, "sites": [["Ce", "8f", 0, 0.2069, 0.0698], ["P", "8f", 0, 0.1078, 0.3576], ["O", "4a", 0, 0, 0], ["O", "8f", 0, 0.0587, 0.6237], ["O", "8f", 0, 0.1404, 0.2399], ["O", "16g", 0.1695, 0.1816, 0.4148]], "relaxed_in": "r²SCAN", "starting_structure": "a guess, made by putting other elements into another crystal's structure, and relaxing or resizing it with learned potentials"}, "values": {"filled_shells": {"Ce 5d": {"electrons_per_atom": 1.3, "centre_eV": -2.99, "lower_mark_eV": -6.0, "upper_mark_eV": -1.0}, "Ce 4f": {"electrons_per_atom": 0.9, "centre_eV": -1.28, "lower_mark_eV": -3.6, "upper_mark_eV": -0.4}, "P 3p": {"electrons_per_atom": 1.0, "centre_eV": -4.68, "lower_mark_eV": -5.3, "upper_mark_eV": -2.6}, "O 2p": {"electrons_per_atom": 4.8, "centre_eV": -2.23, "lower_mark_eV": -5.3, "upper_mark_eV": -0.4}}, "shares_within_0.3_eV_of_the_valence_band_top_percent": {"O 2p": 95, "Ce 4f": 3, "Ce 5d": 1, "the rest": 1}, "shares_within_0.3_eV_of_the_conduction_band_bottom_percent": {"Ce 4f": 97, "O 2p": 2, "the rest": 1}, "shares_of_the_highest_filled_state_percent": {"O 2p": 96, "Ce 4f": 3, "the rest": 1}, "shares_of_the_lowest_empty_state_percent": {"Ce 4f": 98, "Ce 5d": 1, "the rest": 1}}, "ground_state": {"method": "r²SCAN", "program": "our DFT code", "energy_above_hull_meV_per_atom": 0, "magnetic_order": "none"}, "run_times": {"this_property": ["Our DFT code, r²SCAN single point with density of states (26 atoms, 75 k-points, 500-point k-mesh for the density of states): 33 s on 16 vCPUs (AMD EPYC)."]}}